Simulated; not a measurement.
{"property": "nucleation of a metal on a surface: a small cluster, flat against heaped", "metal": "Ru", "atoms": 5, "substrate": "α-cristobalite SiO₂(101) with 2.4 OSiMe₃ and 2.4 OH per nm²", "series": ["Ru clusters on α-cristobalite SiO₂(101) with 2.4 OSiMe₃ and 2.4 OH per nm², by the number of atoms", "Clusters of 5 atoms on α-cristobalite SiO₂(101) with 2.4 OSiMe₃ and 2.4 OH per nm², by the metal", "Clusters of 5 Ru atoms, by the substrate"], "slab": "The slab was cut from the bulk crystal, with two sheets of tetrahedra. Its lowest layers are held at the bulk's places, and their cut bonds are capped with H. Its top was annealed with the learned potential PET-MAD-S 1.6, and r²SCAN+rVV10 then chose among several forms. SiMe₃ took the place of H in half of the silanols. Its cell has 160 atoms. The groups are crowded, and this is one of several ways to place them.", "method": "Plane-wave PAW DFT, with a dipole correction, a 2×2 k-mesh and 0.03 eV of Gaussian smearing, from which the energies are extrapolated to none. r²SCAN+rVV10 (cutoff 570 eV) chose the structures. PBEsol (510 eV) and rev-vdW-DF2 (510 eV) relaxed those again wherever they give a value, with no wider search. All are on r²SCAN+rVV10's lattice. In the DFT code each final energy had a search for lower electronic states with collinear spins, which doesn't try every magnetic order. There is no spin–orbit, zero-point or thermal term, and no vibrations were calculated. The free atom is in each method's lowest state, which needn't be the real atom's.", "search": "The learned potentials PET-MAD-S v1.6.0 and PET-OMat-S v1.0.0 (with D3) and a third one relaxed 546 random, grown and altered starts, and any that split or came within 4.3 Å of its periodic image was dropped. r²SCAN+rVV10 at 450 eV on a 1×1 k-mesh shifted off Γ began to relax 22 of their low structures, and went on with 9, of which 4 had the full settings. A potential also chose some of the relaxations' steps, but every structure here ends on DFT's own forces (at most 0.06 eV/Å, or 0.08 in the other relaxed methods).", "definitions": "A cluster is heaped if an atom sits on top of others, or stands over 1.2 Å above one and clearly further from the slab, so an upright one counts. Any other is called flat, and can be tilted, puckered or even three-dimensional. Either may be a saddle. One under which a bond of the slab has parted counts apart, as reacted. Reactions, alloying and defects weren't searched for. But for their difference, the energies are of the lower of flat and heaped, and a positive binding is a gain.", "known_errors": "This method missed our own marks against measurements. In r²SCAN+rVV10, dimers' binding on metals had a median error of 47% (0.09 eV; always guessing the measured median gives 34%), too strong in 6 of 14, with the right sign in 10 of 11 changes over 0.1 eV. Lone atoms' binding, nearly all on metals, had a median error of 26% (0.53 eV; always guessing the measured median gives 15%), too strong in 21 of 26, with the right sign in 48 of 62 changes over 0.1 eV. Whether the flat cluster of six is the lower gave the observed wetting in 50 of 59 pairs, and wrongly said 'wets' in 9 and 'does not wet' in 0, while guessing that metals alone are wetted gets 50. No nitride, silica or passivated face was among these. A search of twice the effort from another seed, on 25 random pairs of this sort, ended over 0.1 eV lower for 8 of 129 structures and as much higher for 1 (by at most 1.2 eV, or 11% of that one's binding against free atoms). It found 6 forms that the first hadn't, and missed 3. With a denser mesh (and a metal one layer thicker) or a wider sheet, the binding per atom of 12 clusters of four against free atoms moved by at most 0.09 eV (2%). Heaped less flat moved by at most 0.11 eV (10% of its mean size), but for one case whose new search missed the lowest heap, by 2.0 eV.", "doubts": ["Some of these results are doubtful; see the notes after them."], "energies_eV": {"binding per atom, against lone adatoms": {"r²SCAN+rVV10": 2.44, "PBEsol": 2.76, "rev-vdW-DF2": 2.87}, "binding of the last atom, against a lone adatom": {"r²SCAN+rVV10": 3.32, "PBEsol": 4.48, "rev-vdW-DF2": 4.09}, "energy per atom over the bulk metal": {"r²SCAN+rVV10": 3.31, "PBEsol": 3.28, "rev-vdW-DF2": 3.22}, "binding per atom, against free atoms": {"r²SCAN+rVV10": 3.36, "PBEsol": 4.48, "rev-vdW-DF2": 3.94}, "binding against two clusters, of 3 and 2 atoms": {"r²SCAN+rVV10": 4.32, "PBEsol": 6.43, "rev-vdW-DF2": 5.48}}, "agreement_on_the_sign": {"binding per atom, against lone adatoms": "all 3 methods agree"}, "forms_not_found": {"flat": "Of the flat structures that r²SCAN+rVV10 followed, 5 became heaped and 1 reacted with the surface."}, "reacted_over_the_lowest_intact_in_r²SCAN+rVV10_eV": -1.27, "structures_in_r²SCAN+rVV10": {"surface_cell_ang": [[12.86, 0.0], [-2.05, 12.69]], "heaped": {"shape": "three-dimensional", "raised_atoms": 1, "distances_between_neighbours_ang": [2.22, 2.22, 2.28, 2.29, 2.52, 2.53, 2.54, 2.6, 3.19, 3.19], "each_atom's_nearest_in_the_slab_ang": ["H 2.10, C 2.57", "H 3.24", "H 2.05, C 2.44", "H 2.20", "H 1.88, H 1.95, C 2.38, C 2.48, Si 2.58"], "heights_over_the_clean_slab's_highest_atom_but_H_ang": [0.88, 1.87, 0.19, 1.11, -0.7], "largest_move_of_a_slab_atom_but_H_ang": 1.0, "bader_charge_e": 0.17, "atoms'_Hirshfeld_moments_muB": [-0.1, 1.5, -0.6, 0.6, 0.5], "moment_of_the_cell_muB": 2.0, "highest_filled_and_lowest_empty_level_on_the_mesh_from_the_vacuum_eV": [-3.43, -2.77], "binding_within_the_cluster_lifted_off_and_frozen_eV": 14.22, "binding_of_that_frozen_cluster_to_the_slab_eV": 2.58, "distance_to_its_periodic_image_ang": 9.8, "atoms_from_its_middle_ang": ["Ru 1.54 0.52 0.21", "Ru 0.28 -1.11 1.20", "Ru -0.31 1.54 -0.48", "Ru -1.57 -0.14 0.44", "Ru 0.05 -0.81 -1.37"], "nearest_slab_atoms_ang": ["H -1.38 -0.42 -2.52", "H 1.47 -2.12 -1.65", "H -0.42 3.17 -1.72", "H 2.49 1.75 -1.20", "H -3.24 -0.90 -0.77", "C -1.61 -1.46 -2.95", "C 0.02 3.90 -0.98", "H -0.53 3.97 -0.04", "C 0.92 -3.04 -2.02", "H 1.06 3.64 -0.79", "H 3.97 1.06 -0.40", "C 3.46 1.98 -0.69", "Si -0.96 -3.04 -2.16", "H 0.32 1.11 -3.13", "H 3.31 2.62 0.18", "C -4.20 -0.34 -0.82", "H -4.59 -0.17 0.19", "H -1.36 -1.39 -4.00", "H -4.00 0.63 -1.29", "H -2.70 -1.46 -2.87", "H 1.23 -3.79 -1.29", "H -2.58 -3.11 -0.27", "H 1.37 -3.26 -2.99", "H -1.10 -3.97 0.11"]}, "reacted": {"shape": "three-dimensional", "distances_between_neighbours_ang": [2.21, 2.27, 2.31, 2.32, 2.39, 2.52, 2.53, 2.6, 3.21, 3.23], "each_atom's_nearest_in_the_slab_ang": ["O 2.36, O 2.48", "H 1.67, O 1.99", "H 2.14, H 2.18, C 2.50", "H 1.82, H 1.98, O 2.49, C 2.59, Si 2.72", "H 2.38"], "heights_over_the_clean_slab's_highest_atom_but_H_ang": [-2.25, -1.54, -0.46, -0.99, 0.75], "slab_bonds_parted": {"H–O": 1}, "largest_move_of_a_slab_atom_but_H_ang": 1.35, "bader_charge_e": 0.94, "atoms'_Hirshfeld_moments_muB": [-0.7, -0.1, 0.0, 0.0, 0.7], "moment_of_the_cell_muB": 0.0, "highest_filled_and_lowest_empty_level_on_the_mesh_from_the_vacuum_eV": [-3.08, -2.34], "distance_to_its_periodic_image_ang": 10.4, "atoms_from_its_middle_ang": ["Ru -0.82 0.41 -1.35", "Ru 0.99 -0.99 -0.65", "Ru -1.30 -0.89 0.44", "Ru 0.82 1.46 -0.09", "Ru 0.31 0.02 1.65"], "nearest_slab_atoms_ang": ["H 2.05 0.11 0.03", "H -0.32 2.96 0.50", "O 2.04 -1.59 -2.22", "H -3.27 -1.58 -0.03", "H -2.16 -2.89 0.63", "H 2.66 2.06 1.22", "O -2.08 2.02 -2.52", "O -1.23 0.04 -3.77", "O 1.96 2.96 -1.73", "C -3.20 -2.51 0.58", "C 0.17 3.94 0.20", "Si 1.95 3.92 -0.35", "H -0.40 -3.33 -0.41", "C 2.93 3.11 1.01", "H -3.57 -2.29 1.58", "H -2.25 2.94 -2.31", "Si -1.92 1.47 -4.06", "H -0.49 4.38 -0.55", "H 0.01 -3.79 -2.05", "Si 1.93 -1.81 -3.78", "H 0.09 4.52 1.13"]}}, "lone_adatom": {"binding_against_the_free_atom_eV": {"r²SCAN+rVV10": 0.92, "PBEsol": 1.72, "rev-vdW-DF2": 1.07}, "in_r²SCAN+rVV10": {"each_atom's_nearest_in_the_slab_ang": ["H 1.81, H 1.85, C 2.31, C 2.32, C 2.64"], "heights_over_the_clean_slab's_highest_atom_but_H_ang": [-0.41], "largest_move_of_a_slab_atom_but_H_ang": 0.31, "bader_charge_e": 0.15, "atoms'_Hirshfeld_moments_muB": [1.8], "moment_of_the_cell_muB": 2.0, "highest_filled_and_lowest_empty_level_on_the_mesh_from_the_vacuum_eV": [-3.65, -2.27]}}, "free_atom's_unpaired_electrons": {"r²SCAN+rVV10": 4.0, "PBEsol": 4.0, "rev-vdW-DF2": 4.0, "HSE06+D3(BJ)": 4.0}, "bulk_metal_cohesive_energy_eV": {"r²SCAN+rVV10": 6.67, "PBEsol": 7.77, "rev-vdW-DF2": 7.16}, "clean_slab_in_r²SCAN+rVV10": {"band_edges_from_the_vacuum_on_a_2x2_mesh_through_Gamma_eV": [-6.86, -0.93]}, "other_runs": "Those of the lone adatom, the clean slab and the other references are in this pair's record of two atoms, and each smaller cluster's in its own.", "notes_on_the_results": {"doubts": ["Under the flat cluster of 4, a slab atom over 4.5 Å away moved by 1.3 Å, so its energy may include a change of the surface itself.", "An atom of the flat cluster of 4 lies 1.6 Å below the slab's highest atom but H, and so in the surface or a hollow of it.", "Under the heaped cluster of 4, a slab atom over 4.5 Å away moved by 0.7 Å, so its energy may include a change of the surface itself.", "An atom of the heaped cluster of 4 lies 1.8 Å below the slab's highest atom but H, and so in the surface or a hollow of it.", "Under the heaped cluster, a slab atom over 4.5 Å away moved by 1.0 Å, so its energy may include a change of the surface itself.", "An atom of the heaped cluster lies 0.7 Å below the slab's highest atom but H, and so in the surface or a hollow of it.", "With 1, 2, 3 and 5 Ru a reacted structure lies lower in r²SCAN+rVV10, so the intact ones that the energies use are only metastable."]}, "run_times": ["relaxations with a learned potential, and not DFT, 4 runs (165 atoms): 1 to 47 s each on one shared H100.", "search for a cluster's structures on the learned potential PET-MAD-S v1.6.0 (165 atoms): 2,205 s on 8 vCPUs (AMD EPYC).", "search for a cluster's structures on the learned potential PET-OMat-S v1.0.0 (165 atoms): 2,877 s on 8 vCPUs (AMD EPYC).", "r²SCAN+rVV10 points of a first look at a cluster (first steps chosen on PET-MAD-S v1.6.0, corrected to them), in the DFT code, 8 runs (165 atoms): 468 to 1,709 s each on 8 vCPUs (AMD EPYC, Intel Xeon).", "r²SCAN+rVV10 points of a first look at a cluster (first steps chosen on PET-OMat-S v1.0.0, corrected to them), in the DFT code, 2 runs (165 atoms): 325 to 1,627 s each on 8 vCPUs (AMD EPYC, Intel Xeon).", "r²SCAN+rVV10 points of a first look at a cluster (first steps chosen on PET-MAD-S v1.6.0, corrected to them), in the DFT code, 2 runs (165 atoms): 410 to 474 s each on 16 vCPUs (Intel Xeon, Intel Xeon 6975P-C).", "r²SCAN+rVV10 points of a first look at a cluster, in the DFT code, 9 runs (165 atoms): 293 to 1,913 s each on 8 vCPUs (AMD EPYC, Intel Xeon).", "r²SCAN+rVV10 points of a first look at a cluster (first steps chosen on PET-OMat-S v1.0.0, corrected to them), in the DFT code (165 atoms): 904 s on 16 vCPUs (Intel Xeon).", "r²SCAN+rVV10 points that relax a cluster (first steps chosen on PET-MAD-S v1.6.0, corrected to them), in the DFT code, 5 runs (165 atoms): 694 to 2,486 s each on 8 vCPUs (AMD EPYC, AMD EPYC 9755, Intel Xeon).", "r²SCAN+rVV10 points that relax a cluster, in the DFT code, 4 runs (165 atoms): 442 to 1,974 s each on 8 vCPUs (AMD EPYC, AMD EPYC 9755).", "r²SCAN+rVV10 points that relax a cluster, with the search for lower states (first steps chosen on PET-MAD-S v1.6.0, corrected to them), in the DFT code, 2 runs (165 atoms): 794 to 951 s each on 16 vCPUs (AMD EPYC).", "r²SCAN+rVV10 points that relax a cluster, with the search for lower states, in the DFT code, 2 runs (165 atoms): 1,272 to 2,102 s each on 16 vCPUs (AMD EPYC 9755, Intel Xeon).", "PBEsol points that relax a cluster, with the search for lower states, in the DFT code (165 atoms): 937 s on 16 vCPUs (AMD EPYC).", "rev-vdW-DF2 points that relax a cluster, with the search for lower states, in the DFT code (165 atoms): 1,047 s on 16 vCPUs (AMD EPYC).", "r²SCAN+rVV10 single points of a cluster lifted off its slab, with the search for lower states, in the DFT code (5 atoms): 1,546 s on 8 vCPUs (AMD EPYC 9755)."]}